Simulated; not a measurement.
{"solid": "WP2", "about": "A crystal that was tested as a rival to conductors in their atomic layer deposition. It may be unstable, or no solid at these temperatures. It was relaxed from 2 structures of databases, of which the lowest goes on, with no shaking. No other forms were searched, so this needn't be the lowest or the usual one.", "method": "Plane-wave PAW DFT, with no Hubbard U or spin–orbit coupling. rev-vdW-DF2 made the structures, and the other functionals are single points on those. Each energy had a search for lower electronic states, and is extrapolated to no smearing. optB88-vdW is close kin to rev-vdW-DF2, so their agreement shows little, and RPBE has no dispersion, which leaves layered and molecular crystals strained or unbound. Every functional's thermal terms come from rev-vdW-DF2's harmonic phonons (by phonopy), at a fixed volume, with no electronic, magnetic or configurational entropy. Melting, sublimation and other changes of phase are ignored.", "lab_check": "This sort of solid hasn't been checked against measurements here.", "formation_in_eV_an_atom": {"from": "solid W and black phosphorus", "static_energy": {"rev-vdW-DF2": -0.413, "r²SCAN+rVV10": -0.424, "optB88-vdW": -0.372, "RPBE": -0.373}, "agreement_on_that": "The methods agree on the sign, and range over 0.05 eV an atom, or 13% of their mean.", "enthalpy_at_298_K": {"rev-vdW-DF2": -0.41, "r²SCAN+rVV10": -0.42, "optB88-vdW": -0.369, "RPBE": -0.37}, "free_energy_at_200_°C": {"rev-vdW-DF2": -0.386, "r²SCAN+rVV10": -0.396, "optB88-vdW": -0.345, "RPBE": -0.346}, "free_energy_at_300_°C": {"rev-vdW-DF2": -0.38, "r²SCAN+rVV10": -0.391, "optB88-vdW": -0.339, "RPBE": -0.34}, "free_energy_at_400_°C": {"rev-vdW-DF2": -0.375, "r²SCAN+rVV10": -0.385, "optB88-vdW": -0.334, "RPBE": -0.335}}, "in_rev-vdW-DF2": {"space_group": "Cmc2_1 (36)", "volume_in_Å³_an_atom": 14.86, "shortest_distances_in_Å": {"P–P": 2.172, "P–W": 2.492, "W–W": 3.181}, "structure": {"cell": {"a_Å": 3.181, "b_Å": 5.002, "c_Å": 5.823, "alpha": 90.0, "beta": 74.147, "gamma": 90.0}, "fractional_positions": "P 0.9304 0.1175 0.1393; P 0.0696 0.6175 0.8607; P 0.2018 0.2998 0.5965; P 0.7982 0.7998 0.4035; W 0.5933 0.9997 0.8134; W 0.4067 0.4997 0.1866"}, "other_forms": [{"space_group": "C2/m (12)", "higher_by_eV_an_atom": 0.017}], "phonons": {"atoms_in_the_supercell": 36, "highest_in_cm⁻¹_with_no_LO–TO_splitting": 526, "zero_point_energy_in_eV_an_atom": 0.053, "entropy_at_298_K_in_J/K_a_mole_of_formula_units": 65.6}}, "run_times": ["rev-vdW-DF2 relaxation of a crystal, 2 runs (6 atoms): 21 s each on 16 vCPUs (AMD EPYC).", "rev-vdW-DF2 single point, with a search for lower electronic states, 2 runs (6 atoms): 20 s each on 16 vCPUs (AMD EPYC).", "r²SCAN+rVV10 single point, with a search for lower electronic states (6 atoms): 35 s on 16 vCPUs (AMD EPYC).", "optB88-vdW single point, with a search for lower electronic states (6 atoms): 29 s on 16 vCPUs (AMD EPYC).", "RPBE single point, with a search for lower electronic states (6 atoms): 18 s on 16 vCPUs (AMD EPYC).", "rev-vdW-DF2 forces for phonopy's finite displacements, in the DFT code (36 atoms): 69 s on 16 vCPUs (AMD EPYC)."]}